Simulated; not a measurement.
{"property": "how strain changes a point defect's energies", "host": "wurtzite GaN", "formula": "GaN", "defect": "an interstitial Fe", "symbol": "Fe_i", "method": "Plane-wave PAW DFT, in a supercell of 300 sites with one k-point at Γ, Gaussian smearing of 0.01 eV and no symmetry, at 0 K and without vibrations, dispersion or spin–orbit coupling. Each charge starts from its own lowest site, structure and spin, which a search of many sites, rebonded shapes and random moves had found in r²SCAN and HSE06, without strain. HSE06 relaxed the atoms to 0.005 eV/Å without strain, and to 0.01 at each strain of the series. DD-r²SCAN, r²SCAN and HSEsol each moved the atoms again, without strain. Each method has its own lattice and elastic constants, and its cutoff's middle is 510 eV in HSE06, 570 eV in DD-r²SCAN, 570 eV in r²SCAN and 570 eV in HSEsol. DD-r²SCAN is a dielectric-dependent global hybrid on r²SCAN, whose 18.4% of exact exchange is the inverse of r²SCAN's optical permittivity. G₀W₀ gives only the slope of the host's gap, on r²SCAN's orbitals and lattice and among 6×6×2 k-points, and warned that its gap or screening isn't converged. Each relaxed cell was searched for lower electronic states, with an open shell's net spin held. A strained one starts from the unstrained structure and magnetic order, so another form may come lower under strain. Dipoles come from the stress less the perfect supercell's, averaged over the defect's own symmetry. Charged formation energies have Kumagai and Oba's correction, with r²SCAN's static permittivity and its slope in the strain. Their dipoles take the band edge's own slope, in place of the program's estimated offset.", "known_error": "Against measurements, and as a share of their mean size, HSE06 missed the volumes of 12 dopants in Si, Ge, GaAs and diamond by 20% on average, the pressure shifts of 16 levels in Si, Ge, GaAs and InP by 19%, and the traceless dipoles of 6 defects in Si and diamond by 26%, with every clear sign right. Most of those levels' shifts are largely the band's own. No other host was checked, and so no oxide or nitride.", "definitions": "Strain and stress are positive in tension. The conventional cell's a lies along x and its b in the plane of x and y, and tensors are listed as xx, yy, zz, yz, xz and xy. The elastic dipole is minus the formation energy's slope in the strain, with the atoms' chemical potentials fixed. The relaxation volume is that energy's slope in the pressure, where 1 Å³ is 6.24 meV/GPa. It's the crystal's change of volume at a fixed number of sites. An atom's listed neighbours are only its nearest, and may leave out bonds that are over about a tenth longer. A charged defect's values depend on where its electrons go, and have the Fermi level tied to the valence band's top unless they name the conduction band. Where a strain splits either edge, dipoles and slopes take its mean, while the series takes the highest valence state and the lowest conduction one. Under biaxial strain the crystal is a film on the named plane with a free face, and under uniaxial stress a bar along the named direction with free sides, both by linear elasticity. Slopes are for the printed orientation under each equivalent plane or direction. The series takes at each sign the one that lowers the energy most, as if the defect could turn. Each charge is oriented and turned by itself, so the difference of two charges' printed slopes needn't be a level's. The values hold only for the printed form and its copies under the host's symmetry. Any form on an unlike site or along an unlike bond (basal instead of along c, or the reverse) wasn't strained, though it can lie close in energy and have slopes of the other sign.", "notes": ["r²SCAN has no value for the charge +2, since an atom moved 0.37 Å from HSE06's structure."], "host_crystal": {"space_group": "P6_3mc", "a_b_c_Å": {"HSE06": [3.185, 3.185, 5.178], "DD-r²SCAN": [3.171, 3.171, 5.157], "r²SCAN": [3.184, 3.184, 5.184], "HSEsol": [3.162, 3.162, 5.143]}, "volume_per_atom_Å3": {"HSE06": 11.37, "DD-r²SCAN": 11.23, "r²SCAN": 11.38, "HSEsol": 11.13}, "bulk_modulus_GPa": {"HSE06": 199, "DD-r²SCAN": 209, "r²SCAN": 196, "HSEsol": 210}, "elastic_constants_in_HSE06_GPa": {"C11": 368, "C12": 134, "C13": 96, "C33": 402, "C44": 101, "C66": 117}, "band_gap_eV": {"HSE06": 3.22, "DD-r²SCAN": 3.81, "r²SCAN": 2.37, "HSEsol": 3.33}, "gap_under_pressure_meV_per_GPa": {"HSE06": 38.6, "DD-r²SCAN": 37.6, "r²SCAN": 35.7, "HSEsol": 36.7, "G₀W₀": 46.2}, "dipole_to_add_per_unit_charge_for_the_conduction_band_in_HSE06_eV": [5.9, 5.9, 11.2, 0.0, 0.0, 0.0]}, "states": [{"charge": 3, "net_spin_μB": 5, "structure_in_HSE06": {"point_group_within_0.04_Å": "3m", "in_words": "One Fe lies between the sites, with 3 N at 1.94 Å and 6 Ga at 2.43 to 2.54 Å. The largest moments, in μB, are 3.72 on Fe, 0.23 on N, 0.23 on N and 0.23 on N.", "nearest_atoms_Å": ["Fe 0.00 0.00 0.00", "N 1.54 0.89 0.77", "N -1.54 0.89 0.77", "N 0.00 -1.78 0.77", "Ga 1.74 1.00 -1.37", "Ga -1.74 1.00 -1.37", "Ga 0.00 -2.01 -1.37", "Ga 0.00 2.00 1.56", "Ga 1.74 -1.00 1.56", "Ga -1.74 -1.00 1.56"]}, "Bader_charges_and_volumes_in_HSE06": "Fe +1.38 e and 8.0 Å³; the perfect host's Ga +1.69 e and 9.1 Å³; the perfect host's N -1.69 e and 13.7 Å³", "elastic_dipole_eV": {"HSE06": [21.5, 21.5, 12.3, 0.0, 0.0, 0.0], "DD-r²SCAN": [22.3, 22.3, 12.3, 0.0, 0.0, 0.0], "r²SCAN": [22.4, 22.4, 13.1, 0.0, 0.0, 0.0], "HSEsol": [22.1, 22.1, 11.8, 0.0, 0.0, 0.0]}, "relaxation_volume_Å3": {"HSE06": 14.8, "DD-r²SCAN": 14.5, "r²SCAN": 15.7, "HSEsol": 14.2}, "relaxation_volume_with_the_Fermi_level_at_the_conduction_band_Å3": {"HSE06": 33.4, "DD-r²SCAN": 32.6, "r²SCAN": 32.9, "HSEsol": 31.9}, "slopes_of_the_formation_energy": {"meV_per_%_of_biaxial_strain": {"(0 0 1)": {"HSE06": -371, "DD-r²SCAN": -386, "r²SCAN": -387, "HSEsol": -382}}, "meV_per_%_of_strain_under_uniaxial_stress": {"[1 0 0], [1 1 0], [0 1 0]": {"HSE06": -126, "DD-r²SCAN": -130, "r²SCAN": -131, "HSEsol": -128}}}}, {"charge": 2, "net_spin_μB": 4, "structure_in_HSE06": {"point_group_within_0.04_Å": "m", "in_words": "One Fe lies between the sites, with 1 N at 1.92 Å, 2 N at 2.08 Å and 6 Ga at 2.31 to 2.60 Å. The largest moments, in μB, are 3.29 on Fe and 0.17 on N.", "nearest_atoms_Å": ["Fe 0.00 0.00 0.00", "N -1.48 0.86 0.88", "N 1.69 0.86 0.86", "N 0.10 -1.89 0.86", "Ga -1.65 0.95 -1.32", "Ga 1.84 0.95 -1.20", "Ga 0.10 -2.07 -1.20", "Ga 0.12 1.92 1.62", "Ga -1.60 -1.06 1.62", "Ga 1.77 -1.02 1.59"]}, "Bader_charges_and_volumes_in_HSE06": "Fe +1.09 e and 8.5 Å³", "elastic_dipole_eV": {"HSE06": [17.9, 18.7, 10.5, -0.1, 0.2, 0.7], "DD-r²SCAN": [18.6, 19.5, 10.6, -0.2, 0.3, 0.8], "HSEsol": [18.3, 19.1, 10.2, -0.1, 0.2, 0.7]}, "relaxation_volume_Å3": {"HSE06": 12.6, "DD-r²SCAN": 12.4, "HSEsol": 12.1}, "relaxation_volume_with_the_Fermi_level_at_the_conduction_band_Å3": {"HSE06": 25.0, "DD-r²SCAN": 24.5, "HSEsol": 23.9}, "slopes_of_the_formation_energy": {"meV_per_%_of_biaxial_strain": {"(0 0 1)": {"HSE06": -316, "DD-r²SCAN": -329, "HSEsol": -324}}, "meV_per_%_of_strain_under_uniaxial_stress": {"[1 0 0], [0 1 0]": {"HSE06": -102, "DD-r²SCAN": -105, "HSEsol": -103}, "[1 1 0]": {"HSE06": -118, "DD-r²SCAN": -123, "HSEsol": -119}}}}, {"charge": 1, "net_spin_μB": 3, "structure_in_HSE06": {"point_group_within_0.04_Å": "3m", "in_words": "One Fe lies between the sites, with 3 N at 2.11 Å, 3 Ga at 2.29 Å, 3 N at 2.48 Å and 3 Ga at 2.53 Å. The largest moments, in μB, are 2.66 on Fe.", "nearest_atoms_Å": ["Fe 0.00 0.00 0.00", "N 1.62 -0.94 0.97", "N 0.00 1.87 0.97", "N -1.62 -0.94 0.97", "Ga 1.73 -1.00 -1.12", "Ga 0.00 2.00 -1.12", "Ga -1.73 -1.00 -1.11", "N 1.60 0.93 -1.65", "N 0.00 -1.85 -1.65", "N -1.60 0.93 -1.65", "Ga 1.66 0.96 1.65", "Ga 0.00 -1.92 1.65", "Ga -1.67 0.96 1.65"]}, "Bader_charges_and_volumes_in_HSE06": "Fe +0.67 e and 9.1 Å³", "elastic_dipole_eV": {"HSE06": [16.2, 16.2, 10.2, 0.0, 0.0, 0.0], "DD-r²SCAN": [16.9, 16.9, 10.6, 0.0, 0.0, 0.0], "r²SCAN": [16.5, 16.5, 11.3, 0.0, 0.0, 0.0], "HSEsol": [16.6, 16.6, 9.9, 0.0, 0.0, 0.0]}, "relaxation_volume_Å3": {"HSE06": 11.4, "DD-r²SCAN": 11.3, "r²SCAN": 12.1, "HSEsol": 10.9}, "relaxation_volume_with_the_Fermi_level_at_the_conduction_band_Å3": {"HSE06": 17.6, "DD-r²SCAN": 17.4, "r²SCAN": 17.8, "HSEsol": 16.8}, "slopes_of_the_formation_energy": {"meV_per_%_of_biaxial_strain": {"(0 0 1)": {"HSE06": -275, "DD-r²SCAN": -286, "r²SCAN": -277, "HSEsol": -282}}, "meV_per_%_of_strain_under_uniaxial_stress": {"[1 0 0], [1 1 0], [0 1 0]": {"HSE06": -94, "DD-r²SCAN": -96, "r²SCAN": -94, "HSEsol": -94}}}}], "levels": [{"transition": "(+3/+2)", "above_the_valence_band_eV": {"HSE06": 0.14, "DD-r²SCAN": 0.4, "HSEsol": 0.13}, "growth_of_its_distance_from_the_valence_band_meV_per_GPa": {"HSE06": -14, "DD-r²SCAN": -13, "HSEsol": -13}, "growth_of_its_distance_from_the_conduction_band_meV_per_GPa": {"HSE06": 52, "DD-r²SCAN": 51, "HSEsol": 50}}, {"transition": "(+2/+1)", "above_the_valence_band_eV": {"HSE06": 1.79, "DD-r²SCAN": 2.0, "HSEsol": 1.77}, "growth_of_its_distance_from_the_valence_band_meV_per_GPa": {"HSE06": -7, "DD-r²SCAN": -7, "HSEsol": -7}, "growth_of_its_distance_from_the_conduction_band_meV_per_GPa": {"HSE06": 46, "DD-r²SCAN": 44, "HSEsol": 44}}], "agreement_of_the_methods": "Each of the defect's volumes and slopes has 3 to 4 methods. Of the 17 that aren't close to zero, they agree on every sign, and their range is a median 4% of the largest size. They agree on the order of the charges' volumes.", "series_in_HSE06": {"hydrostatic_pressure": {"volume_change_%": [-1.5, 0.0, 1.5], "pressure_GPa": [3.09, 0.0, -2.88], "band_gap_eV": [3.341, 3.225, 3.11], "charge_+3": {"change_in_formation_energy_meV": [276, 0, -270], "the_same_at_the_conduction_band_meV": [624, 0, -615], "mean_distance_from_Fe_to_its_3_nearest_N_Å": [1.935, 1.936, 1.938]}, "charge_+2": {"change_in_formation_energy_meV": [237, 0, -230], "the_same_at_the_conduction_band_meV": [469, 0, -460], "mean_distance_from_Fe_to_its_3_nearest_N_Å": [2.024, 2.026, 2.025]}, "charge_+1": {"change_in_formation_energy_meV": [216, 0, -208], "the_same_at_the_conduction_band_meV": [333, 0, -323], "mean_distance_from_Fe_to_its_3_nearest_N_Å": [2.102, 2.108, 2.115]}, "(+3/+2)_above_the_valence_band_eV": [0.101, 0.14, 0.18], "(+2/+1)_above_the_valence_band_eV": [1.773, 1.794, 1.815]}, "biaxial_strain_on_(0 0 1)": {"strain_%": [-2.0, -1.0, 0.0, 1.0, 2.0], "stress_GPa": [-9.77, -4.71, 0.0, 4.37, 8.4], "volume_change_per_unit_strain": 1.52, "band_gap_eV": [3.321, 3.282, 3.225, 3.094, 2.944], "rise_of_the_valence_top_beyond_its_mean_slope_meV": [15, 4, 0, 62, 137], "charge_+3": {"change_in_formation_energy_meV": [791, 383, 0, -184, -328], "the_same_at_the_conduction_band_meV": [1079, 554, 0, -577, -1171], "mean_distance_from_Fe_to_its_3_nearest_N_Å": [1.918, 1.927, 1.936, 1.945, 1.954]}, "charge_+2": {"change_in_formation_energy_meV": [671, 326, 0, -189, -346], "the_same_at_the_conduction_band_meV": [863, 440, 0, -451, -908], "mean_distance_from_Fe_to_its_3_nearest_N_Å": [1.999, 2.012, 2.026, 2.038, 2.051]}, "charge_+1": {"change_in_formation_energy_meV": [576, 282, 0, -211, -403], "the_same_at_the_conduction_band_meV": [672, 339, 0, -342, -684], "mean_distance_from_Fe_to_its_3_nearest_N_Å": [2.074, 2.091, 2.108, 2.126, 2.144]}, "(+3/+2)_above_the_valence_band_eV": [0.02, 0.083, 0.14, 0.136, 0.122], "(+2/+1)_above_the_valence_band_eV": [1.699, 1.75, 1.794, 1.772, 1.737]}, "uniaxial_stress_along_[1 0 0]_unless_another_is_named": {"strain_%": [-1.0, 0.0, 1.0], "stress_GPa": [-3.15, 0.0, 3.02], "volume_change_per_unit_strain": 0.52, "band_gap_eV": [3.206, 3.225, 3.166], "rise_of_the_valence_top_beyond_its_mean_slope_meV": [39, 0, 36], "charge_+3": {"change_in_formation_energy_meV": [240, 0, -22], "the_same_at_the_conduction_band_meV": [183, 0, -199], "mean_distance_from_Fe_to_its_3_nearest_N_Å": [1.933, 1.936, 1.94]}, "charge_+2": {"direction": ["[1 0 0]", null, "[1 1 0]"], "change_in_formation_energy_meV": [179, 0, -49], "the_same_at_the_conduction_band_meV": [141, 0, -167], "mean_distance_from_Fe_to_its_3_nearest_N_Å": [2.019, 2.026, 2.029]}, "charge_+1": {"change_in_formation_energy_meV": [130, 0, -60], "the_same_at_the_conduction_band_meV": [111, 0, -119], "mean_distance_from_Fe_to_its_3_nearest_N_Å": [2.102, 2.108, 2.114]}, "(+3/+2)_above_the_valence_band_eV": [0.079, 0.14, 0.113], "(+2/+1)_above_the_valence_band_eV": [1.745, 1.794, 1.782]}}, "run_times": ["HSE06 relaxation and search for lower states of the perfect supercell, in the DFT code (300 atoms): 44 s on one H100.", "HSE06 relaxation and search for lower states, in the DFT code, 3 runs (301 atoms): 887 to 1,515 s each on 32 vCPUs (AMD EPYC).", "HSE06 relaxations and searches for lower states under strain of the perfect supercell, in the DFT code, 4 runs (300 atoms): 83 to 145 s each on one H200.", "HSE06 relaxations and searches for lower states under strain, in the DFT code, 3 runs (301 atoms): 8,976 to 19,114 s each on 32 vCPUs (AMD EPYC, AMD EPYC 9755, Intel Xeon).", "DD-r²SCAN relaxation and search for lower states of the perfect supercell, in the DFT code (300 atoms): 58 s on one H200.", "DD-r²SCAN relaxation and search for lower states, in the DFT code, 3 runs (301 atoms): 87 to 94 s each on one H100.", "r²SCAN relaxation and search for lower states of the perfect supercell, in the DFT code (300 atoms): 103 s on 32 vCPUs (AMD EPYC).", "r²SCAN relaxation and search for lower states, in the DFT code, 3 runs (301 atoms): 244 to 374 s each on 32 vCPUs (AMD EPYC).", "HSEsol relaxation and search for lower states of the perfect supercell, in the DFT code (300 atoms): 53 s on one H200.", "HSEsol relaxation and search for lower states, in the DFT code, 3 runs (301 atoms): 73 to 87 s each on one H100."]}